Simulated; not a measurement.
{"series": "Adsorption of AlMe3 on bixbyite Y₂O₃(111)", "what_changes": "how the surface is ended", "about": "These values are gathered from the members' own records, and the series may have further members that aren't given here. A pair of members is compared in the methods that have both. The methods disagree on it if two put it in opposite orders, each by more than any stated margin, and it's otherwise too close to tell if one is within that margin. Signs are counted likewise. A percentage is null where the mean size is within the margin. Agreement between methods doesn't show that they're right.", "quantities": [{"quantity": "adsorption energy, in eV", "methods_and_checks": ["Plane-wave PAW DFT, with one adsorbate in a periodic slab's cell. A learned potential proposed the poses, r²SCAN+rVV10 relaxed the best, and the other functionals took its lowest structure, which they relaxed again on metals and left as it was elsewhere, so another form may be lower in them. Each value is for the lowest structure found in which the adsorbate stays whole, counted from the clean slab and the free adsorbate, and is negative for binding. A member that reacted in every start, or in effect in its lowest structure, is missing. Reactions weren't searched for and no barrier was calculated, so a member with no remark on a lower product may be only metastable too. Members can also differ in their cell, as each one's coverage shows, and unlike surfaces in their slab's thickness and in how fully they're ended."], "members": [{"member": "bare bixbyite Y₂O₃(111)", "note": "0.5 per nm²; Al bonded to the surface's O at 1.80 Å; counted from the monomer, though its vapour can be largely dimers; its class is unchecked against measurements", "r²SCAN+rVV10": -2.93, "rev-vdW-DF2": -2.55, "RPBE-D3": -2.46, "HSE06-D3": -3.09, "ωB97M-V": -2.95}, {"member": "fluorinated bixbyite Y₂O₃(111), with 3.1 bridging F per nm²", "note": "0.5 per nm²; Al bonded to the surface's O at 1.82 Å; counted from the monomer, though its vapour can be largely dimers; its class is unchecked against measurements", "r²SCAN+rVV10": -2.56, "rev-vdW-DF2": -2.16, "RPBE-D3": -2.03, "HSE06-D3": -2.71, "ωB97M-V": -2.57}, {"member": "fluorinated bixbyite Y₂O₃(111), with 9.3 F per nm²", "note": "0.5 per nm²; Al bonded to the surface's O at 1.82 Å; counted from the monomer, though its vapour can be largely dimers; its class is unchecked against measurements", "r²SCAN+rVV10": -2.2, "rev-vdW-DF2": -1.8, "RPBE-D3": -1.64, "HSE06-D3": -2.3, "ωB97M-V": -2.2}, {"member": "hydroxylated bixbyite Y₂O₃(111), with 3.1 bridging OH per nm²", "note": "0.5 per nm²; Al bonded to the surface's O at 1.80 Å; counted from the monomer, though its vapour can be largely dimers; its class is unchecked against measurements", "r²SCAN+rVV10": -2.79, "rev-vdW-DF2": -2.38, "RPBE-D3": -2.34, "HSE06-D3": -2.92, "ωB97M-V": -2.79}], "agreement": {"margin": 0.05, "all methods": {"on_each_member's_sign": {"agree": 4, "disagree": 0}, "on_each_pair's_order": {"agree": 6, "disagree": 0}}, "rev-vdW-DF2 against r²SCAN+rVV10": {"on_each_member's_sign": {"agree": 4, "disagree": 0}, "on_each_pair's_order": {"agree": 6, "disagree": 0}, "mean_difference": 0.398, "mean_absolute_difference_as_percent_of_the_mean_size": 15.2, "mean_absolute_difference_in_changes_between_members_as_percent_of_their_mean_size": 3.7}, "RPBE-D3 against r²SCAN+rVV10": {"on_each_member's_sign": {"agree": 4, "disagree": 0}, "on_each_pair's_order": {"agree": 6, "disagree": 0}, "mean_difference": 0.503, "mean_absolute_difference_as_percent_of_the_mean_size": 19.2, "mean_absolute_difference_in_changes_between_members_as_percent_of_their_mean_size": 16.1}, "HSE06-D3 against r²SCAN+rVV10": {"on_each_member's_sign": {"agree": 4, "disagree": 0}, "on_each_pair's_order": {"agree": 6, "disagree": 0}, "mean_difference": -0.135, "mean_absolute_difference_as_percent_of_the_mean_size": 5.2, "mean_absolute_difference_in_changes_between_members_as_percent_of_their_mean_size": 8.3}, "ωB97M-V against r²SCAN+rVV10": {"on_each_member's_sign": {"agree": 4, "disagree": 0}, "on_each_pair's_order": {"agree": 6, "disagree": 0}, "mean_difference": -0.0075, "mean_absolute_difference_as_percent_of_the_mean_size": 0.3, "mean_absolute_difference_in_changes_between_members_as_percent_of_their_mean_size": 2.9}}}]}